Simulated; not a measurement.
{"reaction": "Rh(CH2CHCHCH2)Cp + Al(CH3)3 → Rh(CH2CHCHCH2)(CH3) + Al(CH3)2Cp", "what": "Exchange of ligands in the gas: Cp on Rh changes places with CH3 on the Al of Al(CH3)3.", "abbreviations": {"Cp": "cyclopentadienyl, C5H5", "CH2CHCHCH2": "butadiene"}, "about": "One reaction of two uncharged molecules in the gas. The first is a precursor for atomic layer or chemical vapour deposition, a fragment of one or the product of its earlier exchanges, and the other a co-reactant, etchant, by-product or radical that it may meet. Such reactions run where doses overlap, and are only analogues of those on a surface. The reaction was listed by rule, so the same pair may react faster in another way, and its molecules may never have been made. Each is taken as a monomer, though some, such as BH3 and many of Al's, dimerise. Formulas show which atoms are joined, and no multiple bonds.", "method": {"program": "PySCF 2.15.1, in Gaussian basis sets with density fitting. Elements beyond Kr have scalar-relativistic core potentials, and lighter ones no relativity.", "search": "The learned potential OrbMol-v2 searched each molecule's shapes, conformers and spins. It sought the path from random guesses with the bonds half made, and by drawing the free molecules together, and followed each saddle down on both sides. Isomers of one complex are taken to interconvert freely.", "structures": "The lowest few forms of each molecule and the lowest path's saddles were relaxed in ωB97X-D3(BJ), in def2-TZVP with def2-SVP on C and H. So were that path's intermediates, and the reactants' complex and the deepest one where the potential binds them by over 34 kJ/mol, in one whole spin. That functional also gave the harmonic vibrations (by finite differences), the dipoles, the Mayer bond orders and the Hirshfeld charges, whose free atoms are spherical, spin-restricted Hartree–Fock ones.", "energies": "Single points on those structures in def2-TZVPD, with no counterpoise correction. ωB97M-V is the main method, and each molecule has the spin that is lowest in it. Open shells are unrestricted, and so is a singlet saddle, pair's complex or molecule with a partly filled d shell, where ωB97X-D3(BJ) finds that lower. Those states were tested for stability only in that functional, from which the others start. The d⁰ molecules of Cr, Ru and Os were tested too, unless a doubt says otherwise, but are taken as open shells only where all four functionals prefer that by 8 kJ/mol or more, since exact exchange favours it. Other singlet molecules are restricted and untested. r²SCAN has no exact exchange, and usually puts barriers too low. Spin–orbit coupling is left out, but for the levels of free O, OH and halogen atoms, which are from separate first-order PBE0 runs in our DFT code.", "CCSD(T)": "On restricted Hartree–Fock orbitals with a frozen core, in def2-TZVPP, plus MP2's change on going to def2-QZVPP. It isn't extrapolated to a complete basis. Transition metals' outer s and p shells, and the d shells of Ga to Br and In to I, are correlated in these valence bases with no counterpoise correction, which overbinds their saddles and complexes (by up to 26 kJ/mol, or 39%, in a few tests in MP2).", "thermal_terms": "Ideal gases at 1 bar, of rigid rotors with unscaled harmonic vibrations, each in one conformer. The entropy of modes under about 100 cm⁻¹ is damped by Grimme's formula. All the methods share these terms.", "rates": "Transition-state theory from the free reactants over each saddle, with Eckart's tunnelling. That is in series with their meeting, as hard spheres 5 Å across, and with the products' parting, by detailed balance with such a meeting (or for a single product, with its falling apart at kT/h). They're forward rates, in the limit of high pressure, with any complex in a steady state. An error of 10 kJ/mol changes one eightfold at 300 °C. The shared entropies' error can be tenfold too, and isn't in the spread."}, "known_errors": ["Against measurements on small molecules, ωB97M-V missed three of our five marks. Its reaction enthalpies are off by 7 kJ/mol on average (8%) in 27 cases with no transition metal, which passed, and by 20 (24%) in 14 with one, which missed. Its 16 rates of abstraction are off threefold on average, which passed. Its 12 other rates are off twentyfold, and their changes between like cases by 106%, which missed. The worst are its only two of transition metals: Ti(NMe2)4 with NH3 is ten million times too slow, for no known reason, and Fe(CO)4 with H2, which changes spin, 20,000 times too fast. Its 20 activation energies are off by 7 kJ/mol (42%), which missed. In that order CCSD(T), which lacks that Ti case, is off by 6%, 16%, elevenfold, eightfold and 21%. Four more cases have no calculated rate. Nearly all the rates are of silanes and germanes, and none is of Mo, W, Ru, Rh or Ir, nor of an exchange between centres, a silylation, an addition to an oxo or a transfer of O.", "In 47 random cases with a rate, most of them small, a separate search from other random starts gave one over ten times higher in 1 (2%), by 300,000 times, and over ten times lower in 2.", "DFT refines only the potential's lowest saddle for a stage, unless that fails. "], "molecules": {"Rh(CH2CHCHCH2)Cp": {"spin": "singlet", "reacting_bonds": ["Rh–C 2.20 Å, order 0.41; summed over that group's 5 donor atoms, 1.89"], "charges_e": ["Rh +0.34"], "dipole_D": 0.78, "symmetry_number": 1}, "Al(CH3)3": {"spin": "singlet", "reacting_bonds": ["Al–C 1.96 Å, order 1.05"], "dipole_D": 0.01, "symmetry_number": 6}, "Rh(CH2CHCHCH2)(CH3)": {"spin": "singlet", "reacting_bonds": ["Rh–C 2.02 Å, order 0.94"], "charges_e": ["Rh +0.32"], "dipole_D": 1.62, "symmetry_number": 1}, "Al(CH3)2Cp": {"spin": "singlet", "reacting_bonds": ["Al–C 2.26 Å, order 0.42; summed over that group's 5 donor atoms, 1.88"], "charges_e": ["Al +0.50"], "dipole_D": 0.93, "symmetry_number": 1}}, "reaction_enthalpy_at_298_K_kJ_mol": {"ωB97M-V": 183.4, "PW6B95-D3(BJ)": 177.8, "PBE0-D3(BJ)": 181.6, "r²SCAN-D4": 182.8, "CCSD(T)": 209.3, "range": "31.5 kJ/mol, 17% of their mean size", "signs": "agree"}, "of_which_zero_point_kJ_mol": -2.4, "reaction_entropy_at_298_K_J_mol_K": 24.3, "ωB97M-V_reaction_free_energy_at_1_bar_kJ_mol": {"100 °C": 174.2, "200 °C": 171.5, "300 °C": 168.9, "400 °C": 166.1}, "paths": [{"whole_spin": "singlet", "tries": 80, "path": "The lowest found. A lower one may exist.", "stages": [{"imaginary_mode_cm-1": "122i", "enthalpy_over_the_free_reactants_at_298_K_kJ_mol": {"ωB97M-V": 60.3, "PW6B95-D3(BJ)": 51.3, "PBE0-D3(BJ)": 57.4, "r²SCAN-D4": 52.0, "range": "9.0 kJ/mol, 16% of their mean size", "signs": "agree"}, "of_which_zero_point_kJ_mol": 5.3, "entropy_at_298_K_J_mol_K": -200.0, "parting": ["Rh–C 2.22 Å, order 0.41; summed over that group's 5 donor atoms, 1.20", "Al–C 2.00 Å, order 0.92"], "forming": ["Rh–C 2.74 Å, order 0.17", "Al–C 2.38 Å, order 0.28; summed over that group's 5 donor atoms, 0.41"], "charge_on_the_first_reactants_atoms_e": 0.27, "structure_Å": "Rh 0.00 0.00 0.00; C -0.12 1.03 -1.87; H -0.70 0.58 -2.68; H 0.91 1.29 -2.14; C -0.82 1.74 -0.87; H -1.91 1.87 -0.90; C -0.13 2.03 0.34; H -0.67 2.41 1.21; C 1.24 1.59 0.43; H 1.94 1.76 -0.40; H 1.70 1.61 1.42; C -0.33 -2.90 0.76; H -1.06 -3.67 0.49; C 0.78 -2.50 -0.03; H 1.08 -2.94 -0.98; C 1.49 -1.50 0.68; H 2.48 -1.10 0.42; C 0.73 -1.17 1.84; H 1.05 -0.52 2.65; C -0.38 -2.09 1.90; H -1.00 -2.25 2.79; Al -2.43 -1.08 1.24; C -3.59 -2.53 1.91; H -3.57 -2.62 3.01; H -4.64 -2.31 1.64; H -3.37 -3.53 1.49; C -2.40 -1.10 -0.76; H -2.86 -2.08 -0.96; H -1.49 -1.11 -1.38; H -3.06 -0.32 -1.17; C -2.58 0.59 2.28; H -3.40 0.51 3.02; H -1.66 0.83 2.85; H -2.81 1.46 1.65"}, {"no_barrier": "On the potential the free products can fall together into an intermediate with both the old and the new bonds with no barrier. ωB97X-D3(BJ) single points at 18 places on that approach, from +8 to -170 kJ/mol over those molecules in their lowest spins, show none over 4 kJ/mol, though one between two of them wouldn't show, and that functional and basis tend to bind more than ωB97M-V does."}], "lowest_complexes_found": [{"what": "the reactants' complex", "enthalpy_over_the_free_reactants_at_298_K_kJ_mol": {"ωB97M-V": -44.7, "PW6B95-D3(BJ)": -48.7, "PBE0-D3(BJ)": -43.7, "r²SCAN-D4": -41.2, "range": "7.5 kJ/mol, 17% of their mean size", "signs": "agree"}, "entropy_at_298_K_J_mol_K": -194.1, "parting": ["Rh–C 2.19 Å, order 0.43; summed over that group's 5 donor atoms, 2.10", "Al–C 1.98 Å, order 1.06"], "forming": ["Rh–C 3.75 Å, order 0.00", "Al–C 3.03 Å, order 0.02"], "other_bonds_between_the_two": ["Rh–Al 2.84 Å, order 0.14"], "charge_on_the_first_reactants_atoms_e": 0.34}, {"what": "an intermediate with both the old and the new bonds", "enthalpy_over_the_free_reactants_at_298_K_kJ_mol": {"ωB97M-V": 30.2, "PW6B95-D3(BJ)": 25.2, "PBE0-D3(BJ)": 23.2, "r²SCAN-D4": 17.6, "range": "12.6 kJ/mol, 52% of their mean size", "signs": "agree"}, "entropy_at_298_K_J_mol_K": -198.2, "parting": ["Rh–C 2.34 Å, order 0.38; summed over that group's 5 donor atoms, 0.83", "Al–C 2.21 Å, order 0.41"], "forming": ["Rh–C 2.15 Å, order 0.71", "Al–C 2.15 Å, order 0.51; summed over that group's 5 donor atoms, 0.76"], "other_bonds_between_the_two": ["Rh–Al 2.60 Å, order 0.26"], "charge_on_the_first_reactants_atoms_e": 0.21}]}], "rates": {"°C": [100, 200, 300, 400], "log10_rate_constant_cm3_per_molecule_and_s": {"ωB97M-V": [-34.0, -28.5, -24.9, -22.4], "PW6B95-D3(BJ)": [-33.2, -27.9, -24.4, -21.9], "PBE0-D3(BJ)": [-33.7, -28.3, -24.7, -22.2], "r²SCAN-D4": [-33.9, -28.4, -24.8, -22.3], "range": [0.8, 0.6, 0.5, 0.5]}, "ωB97M-V_log10_chance_per_collision": [-24.4, -19.0, -15.4, -13.0], "ωB97M-V_limited_at_300_°C_by": "the products' parting, so this is only a ceiling, and the need to line up can make the real rate far lower", "ωB97M-V_tunnelling_factor_at_the_highest_saddle": [1.0, 1.0, 1.0, 1.0]}, "run_times": ["search over shapes, conformers and spins, with the learned potential OrbMol-v2, 4 runs (13 to 21 atoms): 26 to 123 s each on 4 vCPUs (AMD EPYC).", "ωB97X-D3(BJ) relaxations and vibrations, and single points in four functionals, in PySCF, 3 runs (15 to 21 atoms): 802 to 1,569 s each on 8 vCPUs (AMD EPYC).", "ωB97X-D3(BJ) relaxations and vibrations, and single points in four functionals, in PySCF (13 atoms): 320 s on 4 vCPUs (AMD EPYC).", "search for a reaction's path, with the learned potential OrbMol-v2 (34 atoms): 2,233 s on 16 vCPUs (AMD EPYC).", "ωB97X-D3(BJ) saddle search and vibrations, and single points in four functionals, in PySCF (34 atoms): 5,254 s on 16 vCPUs (AMD EPYC).", "ωB97X-D3(BJ) single points along a path, in PySCF (34 atoms): 1,326 s on 16 vCPUs (AMD EPYC).", "ωB97X-D3(BJ) relaxation of a complex, its vibrations, and single points in four functionals, in PySCF, 2 runs (34 atoms): 5,612 to 6,670 s each on 16 vCPUs (AMD EPYC).", "CCSD(T) in a triple-zeta basis, and MP2 in that and a quadruple-zeta one, in PySCF (21 atoms): 12,589 s on 32 vCPUs (AMD EPYC).", "CCSD(T) in a triple-zeta basis, and MP2 in that and a quadruple-zeta one, in PySCF (13 atoms): 398 s on 8 vCPUs (AMD EPYC).", "CCSD(T) in a triple-zeta basis, and MP2 in that and a quadruple-zeta one, in PySCF, 2 runs (15 to 19 atoms): 1,857 to 2,546 s each on 16 vCPUs (AMD EPYC)."]}